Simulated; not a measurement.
{"formula": "Sc11Mg13", "space_group": "Cmmm", "property": "magnetic ground state among collinear orders", "method": {"name": "r²SCAN", "program": "dft", "known_error": "On metals with no moment on V to Ni or in an f shell in our tests, it told rightly whether a magnet has a net moment or is an antiferromagnet in 4 of 7, gave moments to 7 of 18 that have no magnetic order, and made weak magnets' moments several times too large. Its competing phases and elements may have used any of our builds. Put on one zero, their energies agreed within 0.13 meV per atom in nine of ten, but about one magnetic run in fifty ended in another state."}, "notes": ["The moments are spins alone, and a site's is that within a sphere whose radius is about 0.4 of its atom's shortest bond.", "A label such as Sc1 counts that element's sites, in the structure's order.", "The polarisation is averaged over about 0.1 eV."], "caution": "Some of these results are doubtful; see the notes after them.", "structure": {"cell": {"a": 14.452, "b": 21.483, "c": 3.592}, "sites": [["Sc", "2a", 0, 0, 0], ["Sc", "4g", 0.2482, 0, 0], ["Sc", "4i", 0, 0.1659, 0], ["Sc", "4i", 0, 0.3305, 0], ["Sc", "8p", 0.2484, 0.3334, 0], ["Mg", "2b", 0.5, 0, 0], ["Mg", "8q", 0.1223, 0.418, 0.5], ["Mg", "8q", 0.1251, 0.0834, 0.5], ["Mg", "8q", 0.1261, 0.2486, 0.5]], "relaxed_in": "r²SCAN", "starting_structure": "a guess, made by putting other elements into another crystal's structure, and relaxing or resizing it with learned potentials"}, "values": {"magnetic_order": "ferrimagnetic", "kind_of_order_is_decided_in_this_method": false, "net_moment_μB_per_formula_unit": 0.58, "magnetisation_T": 0.012, "site_moments_μB": {"Sc1": 0.18, "Sc2": -0.21, "Sc3": 0.26, "Sc4": 0.27, "Sc5": -0.13}, "spin_polarisation_at_fermi_level_percent": 0, "list_of_orders": [{"order": "the ground state's order (spins opposed in none of the Sc3–Sc4 pairs at 3.53 Å, all of the Sc1–Sc2 pairs at 3.60 Å and all of the Sc2–Sc3 pairs at 5.08 Å)", "energy_meV_per_magnetic_atom": -0.7}, {"order": "spins opposed in none of the Sc3–Sc4 pairs at 3.53 Å and all of the Sc2–Sc3 pairs at 5.08 Å (0.3 μB on only 6/11 of the Sc)", "energy_meV_per_magnetic_atom": -0.5}, {"order": "spins opposed in all of the Sc5–Sc5 pairs at 3.60 Å, all of the Sc1–Sc2 pairs at 3.60 Å and 1/3 of the Sc4–Sc5 pairs at 5.07 Å", "energy_meV_per_magnetic_atom": -0.5}, {"order": "spins opposed in all of the Sc3–Sc4 pairs at 3.53 Å, none of the Sc5–Sc5 pairs at 3.60 Å, all of the Sc3–Sc5 pairs at 3.65 Å, none of the Sc4–Sc5 pairs at 5.07 Å and all of the Sc2–Sc3 pairs at 5.08 Å", "energy_meV_per_magnetic_atom": -0.1}, {"order": "spins opposed in none of the Sc5–Sc5 pairs at 3.60 Å, all of the Sc3–Sc5 pairs at 3.65 Å and all of the Sc2–Sc3 pairs at 5.08 Å", "energy_meV_per_magnetic_atom": 0}]}, "ground_state": {"method": "r²SCAN", "program": "dft", "energy_above_hull_meV_per_atom": 1}, "notes_on_the_results": {"notes": ["By their coarse meshes of k-points, the list's energies can be several meV off.", "The magnetic order is undecided, since the lowest states are too close to rank with confidence. One of them has a net moment of 2.1 μB per formula unit, and the values are for another. Spins are parallel out to 3.56 Å, and opposed in all of the Sc1–Sc2 pairs at 3.59 Å and in none of the Sc1–Sc1 pairs at 3.59 Å. DFT often gives a metal weak moments that the real one lacks, so this one's may not be real.", "This is the lowest state found from 57 collinear starts. The list's distances and energies, per magnetic atom, are from rougher runs with fewer k-points, on the structure relaxed from parallel spins. With the two compared states relaxed and with the full k-points, this state lies 0.6 meV per magnetic atom below the state that parallel spins led to. Some spins of a parallel start turned over by themselves, so there is no relaxed parallel state to compare with. The list leaves out further states, from 0.0 up. The atoms that count as magnetic here are 7/11 of the Sc."]}}